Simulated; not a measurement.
{"formula": "FrCmS2", "space_group": "R-3m", "property": "Bader charges", "method": {"name": "r²SCAN+rVV10, with Bader's analysis of the density", "program": "our DFT code", "known_error": "In our tests on over 100 crystals, our DFT code's and VASP's mean charges of an element differed by 0.01 e in the median, and by about 0.3 e at most, in perchlorates, where our DFT code's match a calculation with all the electrons."}, "notes": ["A Bader charge is not an oxidation state: in a salt it's usually smaller, and in an alloy it also counts how the atoms share the space.", "Our own script averages the atoms' charges, and gives any maximum of the density on a bond between two like atoms of a non-metal or metalloid to those atoms.", "The values leave out spin–orbit coupling.", "The remaining notes are on the crystal's structure and ground state.", "Nearly all the compounds of Cm and Fr from which the hull is built are copies of like elements' compounds, so a missing competing phase is likelier than usual.", "The gap in r²SCAN+rVV10 is typically 20 to 30% too narrow, by our tests.", "With spin–orbit coupling a gap in r²SCAN+rVV10 is usually too narrow, so it needn't be nearer the real one than the gap without.", "r²SCAN+rVV10 can choose the wrong magnetic order, or give one to a crystal that really has none."], "structure": {"cell": {"a": 4.161, "c": 24.568}, "sites": [["Fr", "3a", 0, 0, 0], ["Cm", "3b", 0, 0, 0.5], ["S", "6c", 0, 0, 0.2272]], "relaxed_in": "r²SCAN+rVV10", "starting_structure": "a guess, made by putting other elements into another crystal's structure, with its cell estimated from like compounds, by learned potentials and a fit to DFT's volumes"}, "values": {"mean_charges_e": {"Fr": 0.79, "Cm": 1.87, "S": -1.33}, "mean_basin_volumes_Å3": {"Fr": 39.1, "Cm": 20.0, "S": 31.9}}, "ground_state": {"method": "r²SCAN+rVV10", "program": "our DFT code", "energy_above_hull_meV_per_atom": 0, "magnetic_order": "antiferromagnetic"}, "run_times": {"this_property": ["Our DFT code, r²SCAN+rVV10 single point with Bader charges (8 atoms, 196 k-points, spin-polarised): 28 s on 16 vCPUs (Intel Xeon)."]}}